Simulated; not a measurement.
{"series": "The wires of Al3Hf (D022) along [100]", "what_changes": "the diameter, and with it the cross-section's shape and any surplus element", "about": "These values are gathered from the members' own records, and the series may have further members that aren't given here. A pair of members is compared in the methods that have both. The methods disagree on it if two put it in opposite orders, each by more than any stated margin, and it's otherwise too close to tell if one is within that margin. Signs are counted likewise. A percentage is null where the mean size is within the margin. Agreement between methods doesn't show that they're right.", "quantities": [{"quantity": "the ballistic conductance per area along [100], in 1/(fΩ m²)", "methods_and_checks": ["Plane-wave DFT in VASP, for perfect, free-standing cuts through the crystal, relaxed in r²SCAN in their shortest repeat, and scaled to each other method's lattice. PBEsol+SOC has spin–orbit coupling. Sizes are nominal. The ballistic conductance counts the open channels at 300 K, and isn't a resistivity. It hasn't been checked against measurements."], "members": [{"member": "0.47 nm, of Al3Hf", "note": "It has moments in r²SCAN, unlike the bulk in these runs. r²SCAN tends to overestimate a metal's moments, so they may be too large or spurious. The methods differ by over half on the largest moment, which is part of their spread. PBEsol's state has some spin, which PBEsol+SOC leaves out, so their difference needn't have the size, or even the sign, of spin–orbit coupling's own effect. In RPBE the conductance changes by over half within 0.1 eV of the chemical potential, so a small error in the levels would move it much.", "r²SCAN": 0.455, "PBEsol": 1.51, "RPBE": 0.811, "PBEsol+SOC": 1.56}, {"member": "0.62 nm, of Al5Hf2", "note": "It has moments in r²SCAN, unlike the bulk in these runs. r²SCAN tends to overestimate a metal's moments, so they may be too large or spurious. Only r²SCAN's and RPBE's values are of a state with spin, as the other methods' final runs have none, which is part of their spread. In r²SCAN two starts ended in different states of the spins, and this is the lowest that we found. In PBEsol and RPBE the conductance changes by over half within 0.1 eV of the chemical potential, so a small error in the levels would move it much. In RPBE two starts ended in different states of the spins. ", "r²SCAN": 0.407, "PBEsol": 0.717, "RPBE": 0.468, "PBEsol+SOC": 0.665}, {"member": "0.81 nm, of Al9Hf3", "note": "It has moments in r²SCAN, unlike the bulk in these runs. r²SCAN tends to overestimate a metal's moments, so they may be too large or spurious. The methods differ by over half on the largest moment, which is part of their spread. In r²SCAN two starts ended in different states of the spins, and this is the lowest that we found.", "r²SCAN": 0.581, "PBEsol": 0.774, "RPBE": 0.784, "PBEsol+SOC": 0.746}, {"member": "1.05 nm, of Al15Hf5", "note": "An atom moved by 0.6 Å from the ideal cut, so this has partly rebuilt itself, and may no longer have the named faces or the crystal's packing.", "r²SCAN": 0.628, "PBEsol": 0.632, "RPBE": 0.628, "PBEsol+SOC": 0.554}, {"member": "1.15 nm, of Al18Hf6", "note": "An atom moved by 0.7 Å from the ideal cut, so this has partly rebuilt itself, and may no longer have the named faces or the crystal's packing.", "r²SCAN": 0.389, "PBEsol": 0.403, "RPBE": 0.383, "PBEsol+SOC": 0.395}, {"member": "1.49 nm, of Al30Hf10", "note": "An atom moved by 0.7 Å from the ideal cut, so this has partly rebuilt itself, and may no longer have the named faces or the crystal's packing. It has moments in r²SCAN, unlike the bulk in these runs. r²SCAN tends to overestimate a metal's moments, so they may be too large or spurious. The methods differ by over half on the largest moment, which is part of their spread. PBEsol's state has some spin, which PBEsol+SOC leaves out, so their difference needn't have the size, or even the sign, of spin–orbit coupling's own effect.", "r²SCAN": 0.263, "PBEsol": 0.258, "RPBE": 0.281, "PBEsol+SOC": 0.245}], "agreement": {"margin": 0.02, "all methods": {"on_each_member's_sign": {"agree": 6, "disagree": 0}, "on_each_pair's_order": {"agree": 10, "disagree": 4, "too_close_to_tell": 1}}, "PBEsol against r²SCAN": {"on_each_member's_sign": {"agree": 6, "disagree": 0}, "on_each_pair's_order": {"agree": 10, "disagree": 4, "too_close_to_tell": 1}, "mean_difference": 0.262, "mean_absolute_difference_as_percent_of_the_mean_size": 58.1, "mean_absolute_difference_in_changes_between_members_as_percent_of_their_mean_size": 261.2}, "RPBE against r²SCAN": {"on_each_member's_sign": {"agree": 6, "disagree": 0}, "on_each_pair's_order": {"agree": 11, "disagree": 3, "too_close_to_tell": 1}, "mean_difference": 0.105, "mean_absolute_difference_as_percent_of_the_mean_size": 23.7, "mean_absolute_difference_in_changes_between_members_as_percent_of_their_mean_size": 100.5}, "PBEsol+SOC against r²SCAN": {"on_each_member's_sign": {"agree": 6, "disagree": 0}, "on_each_pair's_order": {"agree": 10, "disagree": 4, "too_close_to_tell": 1}, "mean_difference": 0.24, "mean_absolute_difference_as_percent_of_the_mean_size": 59.7, "mean_absolute_difference_in_changes_between_members_as_percent_of_their_mean_size": 281.0}}}, {"quantity": "the excess energy over the bulk and any surplus element, for the nominal surface, in J/m²", "methods_and_checks": ["Plane-wave DFT in VASP, for perfect, free-standing cuts through the crystal, relaxed in r²SCAN in their shortest repeat, and scaled to each other method's lattice. PBEsol+SOC has spin–orbit coupling. Sizes are nominal. The ballistic conductance counts the open channels at 300 K, and isn't a resistivity. It hasn't been checked against measurements."], "members": [{"member": "0.47 nm, of Al3Hf", "note": "It has moments in r²SCAN, unlike the bulk in these runs. r²SCAN tends to overestimate a metal's moments, so they may be too large or spurious. The methods differ by over half on the largest moment, which is part of their spread. PBEsol's state has some spin, which PBEsol+SOC leaves out, so their difference needn't have the size, or even the sign, of spin–orbit coupling's own effect. In RPBE the conductance changes by over half within 0.1 eV of the chemical potential, so a small error in the levels would move it much.", "r²SCAN": 2.12, "PBEsol": 2.14, "RPBE": 1.8}, {"member": "0.62 nm, of Al5Hf2", "note": "It has moments in r²SCAN, unlike the bulk in these runs. r²SCAN tends to overestimate a metal's moments, so they may be too large or spurious. Only r²SCAN's and RPBE's values are of a state with spin, as the other methods' final runs have none, which is part of their spread. In r²SCAN two starts ended in different states of the spins, and this is the lowest that we found. In PBEsol and RPBE the conductance changes by over half within 0.1 eV of the chemical potential, so a small error in the levels would move it much. In RPBE two starts ended in different states of the spins. ", "r²SCAN": 2.11, "PBEsol": 2.14, "RPBE": 1.78}, {"member": "0.81 nm, of Al9Hf3", "note": "It has moments in r²SCAN, unlike the bulk in these runs. r²SCAN tends to overestimate a metal's moments, so they may be too large or spurious. The methods differ by over half on the largest moment, which is part of their spread. In r²SCAN two starts ended in different states of the spins, and this is the lowest that we found.", "r²SCAN": 2.15, "PBEsol": 2.18, "RPBE": 1.82}, {"member": "1.05 nm, of Al15Hf5", "note": "An atom moved by 0.6 Å from the ideal cut, so this has partly rebuilt itself, and may no longer have the named faces or the crystal's packing.", "r²SCAN": 1.93, "PBEsol": 1.98, "RPBE": 1.65}, {"member": "1.15 nm, of Al18Hf6", "note": "An atom moved by 0.7 Å from the ideal cut, so this has partly rebuilt itself, and may no longer have the named faces or the crystal's packing.", "r²SCAN": 2.13, "PBEsol": 2.16, "RPBE": 1.82}, {"member": "1.49 nm, of Al30Hf10", "note": "An atom moved by 0.7 Å from the ideal cut, so this has partly rebuilt itself, and may no longer have the named faces or the crystal's packing. It has moments in r²SCAN, unlike the bulk in these runs. r²SCAN tends to overestimate a metal's moments, so they may be too large or spurious. The methods differ by over half on the largest moment, which is part of their spread. PBEsol's state has some spin, which PBEsol+SOC leaves out, so their difference needn't have the size, or even the sign, of spin–orbit coupling's own effect.", "r²SCAN": 2.07, "PBEsol": 2.12, "RPBE": 1.78}], "agreement": {"margin": 0.03, "all methods": {"on_each_member's_sign": {"agree": 6, "disagree": 0}, "on_each_pair's_order": {"agree": 8, "disagree": 0, "too_close_to_tell": 7}}, "PBEsol against r²SCAN": {"on_each_member's_sign": {"agree": 6, "disagree": 0}, "on_each_pair's_order": {"agree": 8, "disagree": 0, "too_close_to_tell": 7}, "mean_difference": 0.035, "mean_absolute_difference_as_percent_of_the_mean_size": 1.7, "mean_absolute_difference_in_changes_between_members_as_percent_of_their_mean_size": 16.3}, "RPBE against r²SCAN": {"on_each_member's_sign": {"agree": 6, "disagree": 0}, "on_each_pair's_order": {"agree": 8, "disagree": 0, "too_close_to_tell": 7}, "mean_difference": -0.31, "mean_absolute_difference_as_percent_of_the_mean_size": 14.9, "mean_absolute_difference_in_changes_between_members_as_percent_of_their_mean_size": 29.5}}}]}